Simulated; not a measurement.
{"formula": "Ba4ZrSe6", "space_group": "R-3c", "property": "orbital make-up of the electronic states", "method": {"name": "r²SCAN+rVV10, with Löwdin's projections of the states", "program": "our DFT code", "known_error": "In our tests on 61 crystals, our DFT code and VASP agreed within 0.05 eV on a centre and 1 point on a share nine times in ten, but another choice of orbitals often changes a share by 10 to 60% of itself, and typically moves a centre by 0.1 eV, or by 0.3 for an early metal's d and 0.7 for a metal's p."}, "notes": ["Our DFT code projects the states on free atoms' orbitals, made orthogonal by Löwdin's method, and our own script averages over energy, so counts and shares are approximate.", "A shell's centre is the mean energy of the middle 80% of its filled states, over all its element's atoms, and its marks are the means around their 10% and 90% points. Its count includes its share of the bonds, so a formally empty shell has one too.", "Energies are from the valence-band top, and states are counted down to −17 eV. A shell may have gaps between its marks, so its centre is a mean and needn't be a level. Weight in a distant band can pull a mark far out, and the centre too.", "The shares of the highest filled and the lowest empty state are means over any states that are degenerate with them. Those within 0.3 eV can differ, since a flatter band nearby can outweigh that state.", "The rest of the states lies in shells that aren't named, such as most elements' outer s, or in no orbital, as between the atoms. Most metals' empty p shells aren't projected on, so their neighbours' counts and shares take in part of that weight.", "The empty d shell of Ba is projected on for the shares, and not for the counts.", "The d shell of Ba is wide enough to take in part of the neighbours' states, so its weight in the filled states can be too high.", "These states are calculated without spin–orbit coupling, which would split Ba 5p and Se 4p.", "The remaining notes are on the crystal's structure and ground state.", "The gap in r²SCAN+rVV10 is typically 20 to 30% too narrow, by our tests."], "structure": {"cell": {"a": 12.453, "c": 15.517}, "sites": [["Ba", "6a", 0, 0, 0.25], ["Ba", "18e", 0.3748, 0, 0.25], ["Zr", "6b", 0, 0, 0], ["Se", "36f", 0.0282, 0.1907, 0.3985]], "relaxed_in": "r²SCAN+rVV10", "starting_structure": "a guess, made by putting other elements into another crystal's structure, and relaxing or resizing it with learned potentials"}, "values": {"filled_shells": {"Ba 5p": {"electrons_per_atom": 6.0, "centre_eV": -12.37, "lower_mark_eV": -13.0, "upper_mark_eV": -11.2}, "Zr 4d": {"electrons_per_atom": 2.7, "centre_eV": null, "lower_mark_eV": null, "upper_mark_eV": -1.4}, "Se 4p": {"electrons_per_atom": 5.2, "centre_eV": -1.58, "lower_mark_eV": -2.8, "upper_mark_eV": -0.4}}, "shares_within_0.3_eV_of_the_valence_band_top_percent": {"Se 4p": 91, "Ba 5d": 5, "Zr 4d": 1, "the rest": 3}, "shares_within_0.3_eV_of_the_conduction_band_bottom_percent": {"Zr 4d": 57, "Ba 5d": 25, "Se 4p": 11, "the rest": 7}, "shares_of_the_highest_filled_state_percent": {"Se 4p": 94, "Ba 5d": 4, "the rest": 2}, "shares_of_the_lowest_empty_state_percent": {"Zr 4d": 53, "Ba 5d": 29, "Se 4p": 10, "the rest": 8}}, "ground_state": {"method": "r²SCAN+rVV10", "program": "our DFT code", "energy_above_hull_meV_per_atom": 0, "magnetic_order": "none"}, "notes_on_the_results": {"notes": ["Part of Zr 4d lies far down, among the s bands, which pull its lower mark down to −8.6 eV, and can pull its centre too, which comes out at −2.59 eV, so neither is given as a value.", "The highest energy at which Ba 5p holds most of the states is −12.02 eV, with no empty range between that and the next filled states."]}, "run_times": {"this_property": ["Our DFT code, r²SCAN+rVV10 single point with density of states, 2 runs (22 atoms, 3×3×3 k-mesh, 7×7×7 k-mesh for the density of states): 51 s each on 16 vCPUs (AMD EPYC).", "Of these, the runs added for the analysis of the shells (methods run: r²SCAN+rVV10) used 14 vCPU-minutes.", "Of these, the runs added for the analysis of the band edges (methods run: r²SCAN+rVV10) used 14 vCPU-minutes.", "A calculation may also rest on runs that weren't added for it."]}}